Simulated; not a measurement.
{"formula": "Ta4W5", "space_group": "P-3m1", "property": "Bader charges", "method": {"name": "r²SCAN, with Bader's analysis of the density", "program": "our DFT code", "known_error": "In our tests on over 100 crystals, our DFT code's and VASP's mean charges of an element differed by 0.01 e in the median, and by about 0.3 e at most, in perchlorates, where our DFT code's match a calculation with all the electrons."}, "notes": ["Sites are numbered by element in the order of the structure's list, and are given only where an element's atoms differ by 0.05 e or more.", "A Bader charge is not an oxidation state: in a salt it's usually smaller, and in an alloy it also counts how the atoms share the space.", "Our own script averages the atoms' charges, and gives any maximum of the density on a bond between two like atoms of a non-metal or metalloid to those atoms.", "Electrons between the atoms, as in an electride, count as an atom's unless the density has a maximum there.", "The values leave out spin–orbit coupling."], "caution": "The crystal's structure or ground state is in some doubt; see the notes after the results.", "values": {"mean_charges_e": {"Ta": 0.7, "W": -0.56}, "charges_of_unlike_sites_e": {"W1": -0.73, "W2": -0.41, "W3": -0.62}, "mean_basin_volumes_Å3": {"Ta": 14.7, "W": 18.3}}, "structure": {"cell": {"a": 4.555, "c": 8.36}, "sites": [["Ta", "2c", 0, 0, 0.3295], ["Ta", "2d", "1/3", "2/3", 0.1109], ["W", "1a", 0, 0, 0], ["W", "2d", "1/3", "2/3", 0.4513], ["W", "2d", "1/3", "2/3", 0.7737]], "relaxed_in": "r²SCAN", "starting_structure": "a guess, made by putting other elements into another crystal's structure, and relaxing or resizing it with learned potentials"}, "ground_state": {"method": "r²SCAN", "program": "our DFT code", "energy_above_hull_meV_per_atom": 0, "magnetic_order": "none"}, "notes_on_the_results": {"notes": ["The remaining notes are on the crystal's structure and ground state.", "Learned potentials relaxed some other structures of this formula and put them higher, and DFT didn't calculate them, so one may still be lower."]}, "run_times": {"this_property": ["Our DFT code, r²SCAN single point with Bader charges (9 atoms, 726 k-points): 46 s on 4 vCPUs (AMD EPYC)."]}}